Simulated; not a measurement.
{"film": "amorphous InGaZnO₄ of low density (5.24 g/cm³)", "defect": "one Cl in place of an O", "series": "Cl atoms in place of O in amorphous InGaZnO₄ of low density (5.24 g/cm³), from site to site", "method": "Plane-wave PAW DFT in our DFT code, at the one k-point (¼, ¼, ¼) and at the film's own fixed lattice. r²SCAN found the structures, with the middle of a smooth cutoff at 330 eV in the searches and then at 540 eV. HSE06, DD-PBE0 and HISS are single points at those structures, at 510 eV. DD-PBE0 has 1/ε∞ = 0.307 of exact exchange, by the film's calculated ε∞, and HISS is a double range-separated hybrid. An even number of electrons was relaxed without spin, and then tested for a lower magnetic state in r²SCAN, but not in the hybrids. \"HSE06, relaxed\" is no single point, but has each structure converged again in HSE06. At each charge DFT relaxed starting structures about the site. Where a first round of those gave a form of the wanted sort, with an even number of electrons, a learned potential proposed more. The lowest form of that sort was taken, which needn't be the lowest in the cell. Where hops were searched, it then settled, step by step, into any lower minimum that it reaches with its charge kept, either over less than 0.2 eV or, if that minimum is no hop away, by a way no higher than its lowest hop. The film wasn't annealed about it. At +1 it's the ion Cl⁻ at the chosen O's site, or within 2.5 Å of it. At −1, r²SCAN searched for a form that traps two further electrons on metals, of which one lies within 4.2 Å of that site or of the ion. Where there is none, or the level (+1/−1) lies over the conduction edge, it's a shallow donor as far as this search shows, and any such trap is at most metastable. Its starts had the ion at or beside its site, so that form and level are for an ion that has had no time to diffuse away. Parting into a neutral vacancy and a distant ion is often lower, and is estimated apart, where both were calculated. That adds the vacancy's formation energy to that of the added ion that is its cell's lowest in r²SCAN, with no interaction or barrier. Charge 0 wasn't searched, since all three traps of one electron that we tested gave it to the band in a larger cell. A hop moves the defect by over 1.5 Å, or changes which anions are bonded to each other. It keeps its charge all the way, and in r²SCAN has a barrier back of at least 0.15 eV. Ways on which the charge leaves for a band weren't aimed at, and don't count. A move of under 2.5 Å counts only if the ion both loses a metal and gains one. Changing places with an O was hardly searched. A hop may only cross the void that it's in, and leaving that can take several times as much, so the lowest doesn't show how mobile it is. Its hops were aimed at places between the film's atoms. Most leave its own site vacant, though an O may move in. Those by way of a second vacancy, which may be far lower, weren't searched. A hop's barrier is r²SCAN's highest saddle over the start, with no zero-point energy or correction for images. Where it has several, those within 0.1 eV of that one were tested too, and some lower ones, as where its prefactor is large. Its rate adds the waiting time over any of them that lengthens the wait by a quarter or more in some method. An untested one may still be the slowest. A rate is along that one way, and counts no time in any minimum but the start. A hop's end may fall further. A single hop may be undone, so these aren't the activation energies of diffusion. Climbing-image nudged elastic bands (NEBs) ran towards the likeliest neighbouring minima. A saddle was sought at each hump, and any that converged was relaxed down both sides, until saddles, or NEBs with no hump, joined the two ends, or a few rounds had run. The lowest hops found are given, with each sort of end in turn. Rates are from harmonic transition-state theory with quantum modes and no thermal expansion, times Skodje and Truhlar's tunnelling factor for a parabolic barrier. A prefactor is one saddle's rate divided by exp(−barrier/kT), so it includes the zero-point energy, which the barrier leaves out. Every method's rate has r²SCAN's prefactor, in which any other mode within 15 cm⁻¹ of zero counts as 15. The modes are the whole cell's, at the lower cutoff. Structures and charges are r²SCAN's. A way that was still unjoined after a few rounds of NEBs was dropped, unless those put it under every joined hop, in which case more were run. In, Ga and Zn count as bonded to O, F or N within 2.65, 2.35 and 2.5 Å, and to Cl within 0.35 more. Two anions are bonded within 2.1 Å, or 2.3 with Cl. A metal's count of O leaves out an added O₂. Its bond to O is broken or made if it passes that length by 0.15 Å on both sides.", "film's_making": "The film is modelled by 8 cubic, periodic and stoichiometric cells of 168 atoms, with no surface and no hydrogen of their own. A learned potential cooled each from a melt, at 10 K/ps from 1,900 to 700 K, in a swollen box that it then released, which left it less dense, with wider voids. r²SCAN relaxed the cells to zero pressure, though a cube keeps a shear stress of about 1 GPa, and aged them: it put a vacancy (neutral, and +2) or a proton at each O, or a hydride beside each metal atom, relaxed, undid that and relaxed again, and kept any form that was over 0.04 eV lower with no O–O or metal–metal bond. A wider search can still find lower ones. A sputtered or ALD film isn't made so, and its structure may differ.", "known_errors": "At 14 sites of seven such defects in two compositions, r²SCAN's search was repeated with about twice the starts and paths. Two, of F and Cl in an O's place, found lower starts and hadn't ended. Of the others' 14 lowest barriers, eight stayed within 0.05 eV, and six fell, by 3 to 23%, so a lower hop is often missed. Converged again in cells four times as large, in r²SCAN at the lower cutoff, 13 barriers moved by 0.06 eV (root mean square; 4% of their mean), and one of them by about 20%. Another, which moves 26 atoms, didn't converge there. At the same structures, 94 r²SCAN barriers, none of them O₂'s, differed in VASP by 0.05 eV (root mean square; 4% of their mean), and the oxide ion's by 9%. Against the RPA at the same structures, 131 barriers of F, Cl, N₂ and the oxide ion differed by 8% in r²SCAN, 4% in HSE06, 5% in DD-PBE0 and 14% in HISS (root mean squares, over their mean of 1.3 eV). These defects' prefactors weren't tested, and nor was the harmonic approximation.", "lab_check": "We know of no measured barrier or rate that is surely this defect's, so these values are unchecked.", "cell": {"atoms": "In24 Ga24 Zn24 O96", "side_Å": 13.19, "film's_density_g/cm³": 5.24}, "site": "cell 5, site 151 (Ga2Zn), an O that was chosen at random, apart from its cell's others", "charges": [{"charge": "+1", "start": {"it_is": "a chloride ion", "its_anions": [{"atom": "Cl", "its_metals_(and_how_many_O_each_has)": "Ga at 2.30 Å (4 O), Ga at 2.34 Å (4 O)", "Bader_charge_e": -0.63}]}, "search": "18 relaxations at neighbouring places, 23 NEBs and 13 saddles, some of which may be the same", "hops": [{"hop": "Cl moves to another place", "its_move_Å": 2.77, "its_metals": {"kept": "none", "lost": "Ga2", "gained": "In2"}, "from_its_site_at_the_start_and_the_end_Å": [0.6, 3.1], "an_O_ends_within_1_Å_of_where_it_was": false, "saddles_on_the_way": 3, "film's_change": {"furthest_move": "Cl by 2.77 Å", "move_over_0.5_Å": "1 Cl, 7 O, 2 Zn, 1 In and 1 Ga", "bonds_broken": "4 In–O, 1 Ga–O and 2 Zn–O", "bonds_made": "3 In–O, 1 Ga–O and 3 Zn–O"}, "saddle": {"its_unstable_mode_moves_most": "O", "its_anions": [{"atom": "Cl", "its_metals_(and_how_many_O_each_has)": "Ga at 2.42 Å (4 O), In at 2.68 Å (3 O)", "Bader_charge_e": -0.66}], "moving_O's_metals": "Zn at 1.94 Å (4 O), In at 2.04 Å (4 O), In at 2.07 Å (5 O)", "atoms_within_3.5_Å_of_the_moving_O_xyz": "O 0.00 0.00 0.00; Zn 1.78 0.75 0.00; In -1.16 -0.08 -1.67; In -0.23 -0.42 2.02; O 1.93 -0.36 1.66; O 0.56 0.16 -2.74; Cl -1.99 2.04 0.59; O -1.84 -1.69 1.51; In 1.91 -2.32 0.61; O 1.64 2.53 1.07; O 0.05 -3.36 -0.27; O -2.18 -1.92 -1.74; Ga 1.47 -1.39 -2.79; O 2.51 -1.96 -1.39; O 0.55 -2.60 2.28", "imaginary_wavenumber_cm⁻¹": 39}, "end": {"it_is": "a chloride ion", "its_anions": [{"atom": "Cl", "its_metals_(and_how_many_O_each_has)": "In at 2.43 Å (4 O), In at 2.53 Å (4 O)", "Bader_charge_e": -0.63}]}, "end_over_the_start_eV": {"r²SCAN": 0.32, "HSE06": 0.33, "DD-PBE0": 0.39, "HISS": 0.52, "HSE06, relaxed": 0.32}, "barrier_eV": {"r²SCAN": 2.25, "HSE06": 2.32, "DD-PBE0": 2.46, "HISS": 2.71}, "barrier's_range_across_methods": {"eV": 0.46, "percent_of_their_mean": 19}, "zero-point_change_eV": -0.1, "rates": {"100 °C": {"prefactor_THz": 3100.0, "log10_of_the_rate_per_second": {"r²SCAN": -14.9, "HSE06": -15.9, "DD-PBE0": -17.8, "HISS": -21.1}, "range_in_decades": 6.2}, "250 °C": {"prefactor_THz": 2300.0, "log10_of_the_rate_per_second": {"r²SCAN": -6.3, "HSE06": -7.0, "DD-PBE0": -8.4, "HISS": -10.7}, "range_in_decades": 4.4}, "400 °C": {"prefactor_THz": 2100.0, "log10_of_the_rate_per_second": {"r²SCAN": -1.5, "HSE06": -2.1, "DD-PBE0": -3.1, "HISS": -5.0}, "range_in_decades": 3.4}}, "notes": ["At the saddle, a run in relaxed HSE06 failed.", "Its prefactor is unusually large, as the modes are much softer at the saddle. The harmonic rate may be too high, or another of its saddles may limit it."]}], "barriers_of_the_other_hops_that_were_found,_in_r²SCAN_at_the_lower_cutoff_eV": [2.53, 2.75], "notes": ["r²SCAN's search also met a minimum 0.63 eV under the start, with the defect 6.9 Å away and 4 of the atoms moved by over 0.5 Å."]}], "note_on_the_runs": "A run of rough relaxations has up to four, with the time of all and the steps of the longest.", "run_times": ["rough r²SCAN relaxations of a search, in our DFT code, 5 runs (168 atoms): 870 to 2,088 s each on 4 vCPUs (AMD EPYC, Intel Xeon).", "rough r²SCAN bands, with their saddles and descents, in our DFT code, 23 runs (168 atoms): 260 to 4,098 s each on 4 vCPUs (AMD EPYC, Intel Xeon).", "r²SCAN saddle search and single point, in our DFT code (168 atoms): 321 s on 8 vCPUs (AMD EPYC).", "single points in HSE06, DD-PBE0, HISS, with the search for lower states, in our DFT code, 2 runs (168 atoms): 41 to 43 s each on one H100.", "r²SCAN relaxation and single point, in our DFT code (168 atoms): 238 s on 8 vCPUs (AMD EPYC).", "HSE06 relaxation and single point, in our DFT code (168 atoms): 26 s on one H100.", "the whole cell's rough r²SCAN force constants, by finite differences, in our DFT code, 2 runs (168 atoms): 199 to 205 s each on one H100."]}